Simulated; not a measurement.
{"subject": "Diffusion of the Si vacancy along the coincidence interface of C54 TiSi2(001) with Ta-terminated WC-type TaN(0001)", "series": ["Vacancies, alone or with a guest, diffusing along the coincidence interface of C54 TiSi2(001) with Ta-terminated WC-type TaN(0001), in which the moving element changes", "Diffusion of the Si vacancy along interfaces of TiSi2 (C54), in which the liner or cap changes"], "method": "Plane-wave PAW r²SCAN, at a cutoff of 510 eV, with no spin–orbit coupling, zero-point energy, tunnelling or entropy. The periodic cell has 259 sites and one defect, 12.6 Å from its images. Its size is fixed, as are the atoms at its second interface, 13.0 Å away through the TiSi2 and 11.2 Å on the other side. The perfect crystal's cell has 96 sites, and meshes that are about as dense. A learned potential proposed the defect's forms and the hops between them, some of several atoms at once, from 4.5 Å into the TiSi2, where heights are negative, to 1.0 Å beyond the interface. An optimiser of ours then relaxed on r²SCAN's forces the forms that might be lowest, and the forms and saddles of the lowest routes, aiming at 0.03 eV/Å, on 4 k-points and with a Gaussian smearing of 0.25 eV. Those runs had no spin. Hops in which atoms pass from site to site in a ring round the cell, or that take an antisite about half its width from the rest of the defect, were left out. Each relaxed hop was traced from end to end, in steps that move no atom by more than about 1 Å, so a short one may have no points but its ends and its top. No frequencies were calculated. Each energy is a single point on 19 k-points, with a search for lower electronic states, extrapolated from a smearing of 0.15 eV. There the program solves a few k-points and interpolates to the rest, and the search's trials take a coarser mesh. The other methods are such single points on r²SCAN's deciding structures, on 19 k-points, scaled to their own volume of TiSi2: PBEsol (480 eV, lengths × 0.996) and RPBE (480 eV, lengths × 1.0114). Lengths, charges and moments are r²SCAN's. A route is a chain of hops that carries the defect on without end, at least partly along the named direction, and its migration barrier is its highest point over that defect's lowest form. Either element could hop into the vacancy, making antisites near it (up to three in the search's starts), so the defect is any such group that lacks one Si atom, and it travels whole. Routes that need a second vacancy are left out. The clean interface has the crystal's composition, and a strongly bound defect may mean that a real one doesn't. Each migration barrier counts from the lowest state in its own cell, so where the interface binds the mover it can have a higher one than the crystal and still carry more.", "known_errors": "In random cases without a gap, a second search, twice as hard and on another potential, changed the easiest direction's value by 0.03 eV on average (2% of the mean value), and by over 0.1 eV in 4 of 32, and the other direction's by 0.02 eV on average (1% of the mean value), and by over 0.1 eV in 3 of 32. In tests, mostly of metals' grain boundaries, a new search in a cell of about twice the area changed the easiest direction's value by 0.15 eV on average (8% of the mean value), and by over 0.1 eV in 7 of 12, and the other direction's by 0.13 eV on average (6% of the mean value), and by over 0.1 eV in 3 of 11. One ordered boundary or interface at 0 K isn't a real one, which is more disordered and has many routes. ", "lab_check": "This sort missed its lab check, of activation energies along wires' interfaces. Differences between liners or caps were off by 0.39 eV, or 128% of their measured size. Real liners and caps are often amorphous, and ours are crystals.", "clean_interface": {"method": "r²SCAN", "surface_cells_of_wire_and_partner": [7, 19], "angle_between_their_shortest_lattice_vectors_deg": 4.2, "wire_strain_percent": 0, "partner_principal_strains_percent": [-1.2, -1.8], "wire_thickness_A": 13.0, "partner_thickness_A": 11.1, "wire_atoms_in_a_full_layer": 21, "wire_atoms_added_at_the_interface": 0, "wires_outer_layers": [{"atoms": 21, "spacing_from_the_partners_first_layer_A": 2.35}], "pairs_across_the_interface": {"Si-N": {"shortest_A": 3.7}, "Si-Ta": {"shortest_A": 2.55, "within_3.37_A": {"pairs_per_nm2": 26.2, "mean_A": 2.8}}, "Ti-N": {"shortest_A": 3.95}, "Ti-Ta": {"shortest_A": 2.62, "within_3.96_A": {"pairs_per_nm2": 21.8, "mean_A": 3.23}}}, "work_of_separation_J_m2": 4.22, "work_of_parting_one_layer_within_the_wire_J_m2": 2.88, "found_by": "learned potentials' searches over translations and the number of the wire's formula units, with the lowest forms relaxed in r²SCAN. The orientation and termination were chosen, and the interface was kept sharp."}, "doubts": ["Some of these results are doubtful; see the notes after them."], "in_the_perfect_crystal": [{"defect": "the Si vacancy", "searched": {"PET-MAD": {"starts": 250, "forms": 206, "paths": 24}, "r²SCAN": {"forms": 7, "paths": 1}}, "forms": [{"form": "A", "emptiest_Si_site_before_it_was_emptied": {"neighbours_A": {"Si": [2.52, 2.52, 2.67, 2.79, 2.79, 3.19, 3.19, 3.19, 3.19], "Ti": [2.55, 2.55, 2.74, 2.74, 2.78]}, "next_atom_beyond_those_A": 4.18, "Voronoi_volume_A3": 13.9}, "nearest_atom_to_that_site_now_A": 2.52, "over_the_lowest_form_eV": {"r²SCAN": 0.0}}, {"form": "B", "antisites": ["Ti on Si, 2.8 Å from the empty site"], "element_of_the_empty_site": "Ti", "emptiest_Ti_site_before_it_was_emptied": {"neighbours_A": {"Si": [2.55, 2.55, 2.55, 2.55, 2.74, 2.74, 2.74, 2.74, 2.78, 2.78], "Ti": [3.19, 3.19, 3.19, 3.19]}, "next_atom_beyond_those_A": 4.18, "Voronoi_volume_A3": 14.0}, "nearest_atom_to_that_site_now_A": 2.24, "over_the_lowest_form_eV": {"r²SCAN": 1.74}}, {"form": "C", "antisites": ["Ti on Si, 2.7 Å from the empty site"], "element_of_the_empty_site": "Ti", "emptiest_Ti_site_before_it_was_emptied": {"neighbours_A": {"Si": [2.55, 2.55, 2.55, 2.55, 2.74, 2.74, 2.74, 2.74, 2.78, 2.78], "Ti": [3.19, 3.19, 3.19, 3.19]}, "next_atom_beyond_those_A": 4.18, "Voronoi_volume_A3": 14.0}, "nearest_atom_to_that_site_now_A": 2.36, "over_the_lowest_form_eV": {"r²SCAN": 1.93}}, {"form": "D", "antisites": ["Ti on Si, 4.2 Å from the empty site"], "element_of_the_empty_site": "Ti", "emptiest_Ti_site_before_it_was_emptied": {"neighbours_A": {"Si": [2.55, 2.55, 2.55, 2.55, 2.74, 2.74, 2.74, 2.74, 2.78, 2.78], "Ti": [3.19, 3.19, 3.19, 3.19]}, "next_atom_beyond_those_A": 4.18, "Voronoi_volume_A3": 14.0}, "nearest_atom_to_that_site_now_A": 2.41, "over_the_lowest_form_eV": {"r²SCAN": 2.28}}, {"form": "E", "antisites": ["Si on Ti, 2.7 Å from the empty site"], "atoms_between_sites": ["Ti"], "element_of_the_empty_site": "Si", "emptiest_Si_site_before_it_was_emptied": {"neighbours_A": {"Si": [2.52, 2.52, 2.67, 2.79, 2.79, 3.19, 3.19, 3.19, 3.19], "Ti": [2.55, 2.55, 2.74, 2.74, 2.78]}, "next_atom_beyond_those_A": 4.18, "Voronoi_volume_A3": 13.9}, "nearest_atom_to_that_site_now_A": 1.78, "host_atoms_well_off_their_sites": 1, "over_the_lowest_form_eV": {"r²SCAN": 2.68}}, {"form": "F", "antisites": ["Si on Ti, 5.5 Å from the empty site"], "atoms_between_sites": ["Si", "Si", "Si", "Ti"], "element_of_the_empty_site": "Si", "emptiest_Si_site_before_it_was_emptied": {"neighbours_A": {"Si": [2.52, 2.52, 2.67, 2.79, 2.79, 3.19, 3.19, 3.19, 3.19], "Ti": [2.55, 2.55, 2.74, 2.74, 2.78]}, "next_atom_beyond_those_A": 4.18, "Voronoi_volume_A3": 13.9}, "nearest_atom_to_that_site_now_A": 1.53, "host_atoms_well_off_their_sites": 4, "over_the_lowest_form_eV": {"r²SCAN": 2.68}}], "main_hops": [{"hop": 1, "between_forms": ["A", "A"], "atoms_that_move_A": [["Si", 2.64]], "Si_at_the_top": {"neighbours_A": {"Si": [2.3, 2.41], "Ti": [2.5, 2.52, 2.55, 2.71]}, "next_atom_beyond_those_A": 3.17, "Voronoi_volume_A3": 16.7, "Bader_charge_e": -0.75}, "top_over_its_two_ends_eV": {"r²SCAN": [0.39, 0.39]}, "top_over_the_lowest_form_eV": {"r²SCAN": 0.39}}], "lowest_route_in_any_direction": {"hops_in_a_repeat": 2, "repeat_A": 4.78, "highest_hop": 1, "migration_barrier_eV": {"r²SCAN": 0.39, "PBEsol": 0.48, "RPBE": 0.41}}}], "at_the_interface": [{"defect": "the Si vacancy", "searched": {"PET-MAD": {"starts": 810, "forms": 288, "paths": 1013}, "r²SCAN": {"forms": 19, "paths": 9, "further_tops_looked_at": 19}}, "forms": [{"form": "A", "atoms_between_sites": ["Si", "Si", "Si", "Si", "Si", "Ti", "Ti"], "element_of_the_empty_site": "Ti", "emptiest_Ti_site_before_it_was_emptied": {"height_A": -1.23, "neighbours_A": {"Si": [2.52, 2.55, 2.66, 2.69, 2.79, 2.83, 2.85, 2.98], "Ta": [2.64], "Ti": [2.94]}, "next_atom_beyond_those_A": 3.3, "Voronoi_volume_A3": 15.4}, "nearest_atom_to_that_site_now_A": 1.49, "host_atoms_well_off_their_sites": 7, "over_the_lowest_form_eV": {"r²SCAN": 0.0}}, {"form": "B", "emptiest_Si_site_before_it_was_emptied": {"height_A": -1.49, "neighbours_A": {"Si": [2.37, 2.63, 2.67, 2.97, 2.98, 3.11], "Ti": [2.42, 2.7, 2.7, 2.7], "Ta": [2.55]}, "next_atom_beyond_those_A": 3.83, "Voronoi_volume_A3": 14.1}, "nearest_atom_to_that_site_now_A": 1.85, "host_atoms_well_off_their_sites": 2, "over_the_lowest_form_eV": {"r²SCAN": 0.07}}, {"form": "C", "emptiest_Si_site_before_it_was_emptied": {"height_A": -1.49, "neighbours_A": {"Si": [2.37, 2.63, 2.67, 2.97, 2.98, 3.11], "Ti": [2.42, 2.7, 2.7, 2.7], "Ta": [2.55]}, "next_atom_beyond_those_A": 3.83, "Voronoi_volume_A3": 14.1}, "nearest_atom_to_that_site_now_A": 1.97, "host_atoms_well_off_their_sites": 4, "over_the_lowest_form_eV": {"r²SCAN": 0.08}}, {"form": "D", "emptiest_Si_site_before_it_was_emptied": {"height_A": -1.02, "neighbours_A": {"Si": [2.54, 2.62, 2.79, 2.98], "Ti": [2.62, 2.77, 2.8, 2.83], "Ta": [2.64, 2.72, 3.08]}, "next_atom_beyond_those_A": 3.28, "Voronoi_volume_A3": 15.2}, "nearest_atom_to_that_site_now_A": 1.5, "host_atoms_well_off_their_sites": 5, "over_the_lowest_form_eV": {"r²SCAN": 0.25}}, {"form": "E", "emptiest_Si_site_before_it_was_emptied": {"height_A": -1.49, "neighbours_A": {"Si": [2.37, 2.63, 2.67, 2.97, 2.98, 3.11], "Ti": [2.42, 2.7, 2.7, 2.7], "Ta": [2.55]}, "next_atom_beyond_those_A": 3.83, "Voronoi_volume_A3": 14.1}, "nearest_atom_to_that_site_now_A": 2.05, "host_atoms_well_off_their_sites": 2, "over_the_lowest_form_eV": {"r²SCAN": 0.26}}, {"form": "F", "antisites": ["Si on Ti, 5.6 Å from the empty site", "Ti on Si, 6.1 Å from the empty site"], "atoms_between_sites": ["Si", "Si", "Si", "Si", "Si", "Si", "Ti"], "element_of_the_empty_site": "Si", "emptiest_Si_site_before_it_was_emptied": {"height_A": -1.49, "neighbours_A": {"Si": [2.37, 2.63, 2.67, 2.97, 2.98, 3.11], "Ti": [2.42, 2.7, 2.7, 2.7], "Ta": [2.55]}, "next_atom_beyond_those_A": 3.83, "Voronoi_volume_A3": 14.1}, "nearest_atom_to_that_site_now_A": 1.87, "host_atoms_well_off_their_sites": 6, "over_the_lowest_form_eV": {"r²SCAN": 0.27}}, {"form": "G", "antisites": ["Ti on Si, 6.1 Å from the empty site"], "atoms_between_sites": ["Si", "Si", "Si", "Si", "Si", "Si", "Ti"], "element_of_the_empty_site": "Si", "emptiest_Si_site_before_it_was_emptied": {"height_A": -1.49, "neighbours_A": {"Si": [2.37, 2.63, 2.67, 2.97, 2.98, 3.11], "Ti": [2.42, 2.7, 2.7, 2.7], "Ta": [2.55]}, "next_atom_beyond_those_A": 3.83, "Voronoi_volume_A3": 14.1}, "nearest_atom_to_that_site_now_A": 1.76, "host_atoms_well_off_their_sites": 6, "over_the_lowest_form_eV": {"r²SCAN": 0.38}}, {"form": "H", "antisites": ["Ti on Si, 2.5 Å from the empty site"], "atoms_between_sites": ["Si", "Si", "Si", "Ti"], "element_of_the_empty_site": "Ti", "emptiest_Ti_site_before_it_was_emptied": {"height_A": -1.26, "neighbours_A": {"Si": [2.5, 2.53, 2.54, 2.64, 2.68, 2.77, 2.78, 3.1], "Ta": [2.81, 2.9], "Ti": [3.07]}, "next_atom_beyond_those_A": 3.28, "Voronoi_volume_A3": 14.9}, "nearest_atom_to_that_site_now_A": 1.59, "host_atoms_well_off_their_sites": 2, "over_the_lowest_form_eV": {"r²SCAN": 0.45}}, {"form": "I", "emptiest_Si_site_before_it_was_emptied": {"height_A": -1.2, "neighbours_A": {"Si": [2.54, 2.62, 2.64, 2.8, 3.16], "Ti": [2.55, 2.67, 2.85, 3.1], "Ta": [2.56, 3.01]}, "next_atom_beyond_those_A": 3.29, "Voronoi_volume_A3": 15.0}, "nearest_atom_to_that_site_now_A": 2.25, "over_the_lowest_form_eV": {"r²SCAN": 0.59}}, {"form": "J", "emptiest_Si_site_before_it_was_emptied": {"height_A": -1.19, "neighbours_A": {"Si": [2.54, 2.61, 2.64, 2.92, 3.15], "Ta": [2.55, 2.99], "Ti": [2.56, 2.68, 2.84, 3.06]}, "next_atom_beyond_those_A": 3.33, "Voronoi_volume_A3": 15.1}, "nearest_atom_to_that_site_now_A": 2.29, "over_the_lowest_form_eV": {"r²SCAN": 0.65}}, {"form": "K", "atoms_between_sites": ["Si", "Si", "Ti"], "element_of_the_empty_site": "Ti", "emptiest_Ti_site_before_it_was_emptied": {"height_A": -1.27, "neighbours_A": {"Si": [2.51, 2.53, 2.54, 2.67, 2.7, 2.75, 2.77, 3.06], "Ta": [2.83, 2.91], "Ti": [3.1]}, "next_atom_beyond_those_A": 3.23, "Voronoi_volume_A3": 15.0}, "nearest_atom_to_that_site_now_A": 1.54, "host_atoms_well_off_their_sites": 2, "over_the_lowest_form_eV": {"r²SCAN": 0.72}}], "main_hops": [{"hop": 1, "between_forms": ["D", "I"], "atoms_that_move_A": [["Si", 1.36], ["Si", 1.12], ["Si", 0.93], ["Ti", 0.88], ["Si", 0.85]], "Si_at_the_top": {"height_A": -1.44, "neighbours_A": {"Si": [2.38, 2.56, 2.63], "Ti": [2.42, 2.71, 2.82, 2.83], "Ta": [2.54]}, "next_atom_beyond_those_A": 3.06, "Voronoi_volume_A3": 14.7, "Bader_charge_e": -0.75, "moment_muB": 0.0}, "top_over_its_two_ends_eV": {"r²SCAN": [0.37, 0.03]}, "top_over_the_lowest_form_eV": {"r²SCAN": 0.61}}, {"hop": 2, "between_forms": ["B", "K"], "atoms_that_move_A": [["Ti", 1.77], ["Si", 0.9], ["Si", 0.86]], "Ti_at_the_top": {"height_A": -1.36, "neighbours_A": {"Si": [2.46, 2.68, 2.72, 2.86, 2.94, 3.06, 3.1, 3.12], "Ti": [2.69], "Ta": [2.93, 3.01, 3.15]}, "next_atom_beyond_those_A": 3.49, "Voronoi_volume_A3": 16.9, "Bader_charge_e": 1.16, "moment_muB": 0.0}, "top_over_its_two_ends_eV": {"r²SCAN": [0.66, 0.01]}, "top_over_the_lowest_form_eV": {"r²SCAN": 0.73}}, {"hop": 3, "between_forms": ["I", "J"], "atoms_that_move_A": [["Si", 2.15]], "Si_at_the_top": {"height_A": -0.91, "neighbours_A": {"Ti": [2.47, 2.63, 2.68], "Ta": [2.53, 2.61]}, "next_atom_beyond_those_A": 3.17, "Voronoi_volume_A3": 18.4, "Bader_charge_e": -1.01, "moment_muB": -0.0}, "top_over_its_two_ends_eV": {"r²SCAN": [0.22, 0.16]}, "top_over_the_lowest_form_eV": {"r²SCAN": 0.81}}, {"hop": 4, "between_forms": ["J", "K"], "atoms_that_move_A": [["Si", 2.16], ["Si", 2.07], ["Si", 1.56], ["Ti", 1.38]], "Si_at_the_top": {"height_A": -0.84, "neighbours_A": {"Ta": [2.53, 2.69, 2.75], "Ti": [2.53, 2.64, 2.67], "Si": [2.67, 2.9, 3.08]}, "next_atom_beyond_those_A": 3.43, "Voronoi_volume_A3": 16.3, "Bader_charge_e": -0.95, "moment_muB": 0.0}, "top_over_its_two_ends_eV": {"r²SCAN": [0.18, 0.12]}, "top_over_the_lowest_form_eV": {"r²SCAN": 0.84}}], "lowest_route_along_[110]": {"hops_in_a_repeat": 5, "repeat_A": {"[110]": 11.87, "the normal to [110]": 4.13}, "highest_hop": 4, "migration_barrier_eV": {"r²SCAN": 0.84, "PBEsol": 0.28, "RPBE": 0.49}}, "lowest_route_along_the_normal_to_[110]": {"hops_in_a_repeat": 5, "repeat_A": {"[110]": 11.87, "the normal to [110]": 4.13}, "highest_hop": 4, "migration_barrier_eV": {"r²SCAN": 0.84, "PBEsol": 0.28, "RPBE": 0.49}}}], "result": {"in the perfect crystal": {"migration_barrier_eV": {"r²SCAN": 0.39, "PBEsol": 0.48, "RPBE": 0.41}}, "along [110]": {"migration_barrier_eV": {"r²SCAN": 0.84, "PBEsol": 0.28, "RPBE": 0.49}}, "along the normal to [110]": {"migration_barrier_eV": {"r²SCAN": 0.84, "PBEsol": 0.28, "RPBE": 0.49}}, "segregation_energy_eV_negative_if_bound": {"r²SCAN": -1.56, "PBEsol": -1.0, "RPBE": -1.17}, "easiest_top_over_the_lowest_state_in_the_perfect_crystal_eV": {"r²SCAN": -0.73, "PBEsol": -0.72, "RPBE": -0.68}, "easiest_direction_less_the_perfect_crystal_eV": {"r²SCAN": 0.45, "PBEsol": -0.2, "RPBE": 0.09}, "agreement": "The methods disagree on the sign. In PBEsol the migration barrier is lower along the interface. In r²SCAN and RPBE the migration barrier is higher along the interface. They span 0.65 eV, or 144% of the largest.", "with_the_segregation_energy_counted": {"about": "That difference plus the segregation energy is the change in the activation energy of the flux that this defect carries, while it's dilute and in equilibrium with the perfect crystal. A strongly bound one soon fills its sites, and then gains less. Another defect may carry more.", "easiest_direction_less_the_perfect_crystal_eV": {"r²SCAN": -1.11, "PBEsol": -1.2, "RPBE": -1.09}, "agreement": "The methods agree on the sign. In r²SCAN, PBEsol and RPBE that flux has a lower activation energy along the interface. They span 0.11 eV, or 9% of the largest."}, "log10_rates": {"about": "The common logarithm of (kT/h) exp(−E/kT), per second, with that migration barrier as E. The prefactor is assumed, and entropies and correlation are left out, so it may be off by a few powers of ten. It's for a defect that is already there.", "at_100_C": {"easiest direction": {"r²SCAN": 1.5, "PBEsol": 9.1, "RPBE": 6.3, "spread": 7.6}, "perfect crystal": {"r²SCAN": 7.6, "PBEsol": 6.4, "RPBE": 7.4, "spread": 1.2}}, "at_400_C": {"easiest direction": {"r²SCAN": 6.9, "PBEsol": 11.1, "RPBE": 9.5, "spread": 4.2}, "perfect crystal": {"r²SCAN": 10.2, "PBEsol": 9.6, "RPBE": 10.1, "spread": 0.6}}}}, "structures": {"of": "the Si vacancy, at the interface, relaxed in r²SCAN", "cell_A": [[11.873, 4.1324, 0.0], [2.3153, 12.3972, 0.0], [0.4343, 0.3208, 24.1686]], "interface_at_z_A": 12.08, "symbols": "Ti Ti Ti Ti Ti Ti Ti N N N N N N N N N N N N N N N N N N N Ta Ta Ta Ta Ta Ta Ta Ta Ta Ta Ta Ta Ta Ta Ta Ta Ta Ta Ta Si Si Si Si Si Si Si Si Si Si Si Si Si Si Ti Ti Ti Ti Ti Ti Ti Ti Ti Ti Ti Ti Ti Ti Ti Ti Ti Ti Ti Ti Ti Ti Ti Ti Ti Ti Ti Ti Ti Ti Ti Ti Ti Ti Ti Ta Ta Ta Ta Ta Ta Ta Ta Ta Ta Ta Ta Ta Ta Ta Ta Ta Ta Ta N N N N N N N N N N N N N N N N N N N Ta Ta Ta Ta Ta Ta Ta Ta Ta Ta Ta Ta Ta Ta Ta Ta Ta Ta Ta N N N N N N N N N N N N N N N N N N N Ta Ta Ta Ta Ta Ta Ta Ta Ta Ta Ta Ta Ta Ta Ta Ta Ta Ta Ta Si Si Si Si Si Si Si Si Si Si Si Si Si Si Si Si Si Si Si Si Si Si Si Si Si Si Si Si Si Si Si Si Si Si Si Si Si Si Si Si Si Si Si Si Si Si Si Si Si Si Si Si Si Si Si Si Si Si Si Si Si Si Si Si Si Si Si Si Si", "lowest_form_A": [[2.33, 12.21, 0.25], [2.36, 3.86, 0.28], [7.1, 4.07, 0.21], [4.45, 7.8, 0.21], [9.18, 8.05, 0.25], [6.93, 12.13, 0.25], [11.47, 12.01, 0.26], [4.45, 2.2, 20.54], [9.67, 14.34, 20.48], [6.08, 4.59, 20.5], [4.84, 7.21, 20.48], [8.96, 4.38, 20.5], [7.69, 6.99, 20.48], [6.47, 9.6, 20.47], [14.16, 16.54, 20.51], [10.56, 6.76, 20.51], [9.32, 9.38, 20.54], [8.06, 11.98, 20.53], [1.58, 2.39, 20.55], [12.2, 9.17, 20.5], [10.94, 11.77, 20.55], [3.2, 4.79, 20.52], [1.98, 7.4, 20.51], [12.56, 14.17, 20.53], [3.54, 9.81, 20.48], [5.16, 12.2, 20.52], [2.96, 1.46, 22.1], [8.16, 13.65, 21.95], [4.6, 3.89, 22.01], [3.4, 6.44, 21.97], [7.45, 3.58, 21.88], [6.2, 6.26, 21.99], [4.95, 8.91, 21.86], [12.64, 15.89, 22.02], [8.99, 6.06, 21.97], [7.8, 8.62, 21.98], [6.56, 11.26, 21.94], [11.89, 5.79, 21.98], [10.73, 8.45, 21.97], [9.44, 11.04, 22.1], [1.68, 4.06, 21.97], [12.37, 10.84, 21.98], [11.09, 13.46, 21.98], [2.1, 9.03, 22.01], [3.63, 11.43, 21.97], [2.21, 9.55, 0.19], [5.03, 10.94, 24.16], [2.34, 1.17, 0.48], [4.65, 2.37, 0.06], [9.69, 13.97, 24.17], [11.64, 14.68, 0.18], [4.65, 5.15, 0.07], [6.91, 6.72, 0.06], [9.68, 5.18, 0.04], [11.97, 6.69, 0.05], [6.89, 9.52, 0.03], [9.19, 10.7, 0.47], [11.53, 9.24, 0.04], [1.86, 6.78, 0.02], [12.87, 14.22, 2.38], [1.03, 1.86, 2.39], [8.14, 14.23, 2.3], [3.36, 5.97, 2.2], [8.19, 5.96, 2.2], [5.72, 10.1, 2.27], [10.52, 10.07, 2.4], [3.33, 10.09, 4.46], [3.39, 1.85, 4.48], [10.47, 14.26, 4.5], [5.75, 5.97, 4.39], [10.52, 5.97, 4.43], [8.1, 10.1, 4.49], [12.84, 10.12, 4.46], [2.19, 7.98, 6.64], [4.54, 12.2, 6.56], [9.28, 12.25, 6.64], [4.56, 4.01, 6.54], [9.32, 3.94, 6.62], [6.94, 8.09, 6.48], [11.69, 8.06, 6.67], [4.57, 8.14, 8.74], [6.89, 12.21, 8.75], [11.52, 12.28, 8.82], [6.93, 3.98, 8.78], [13.99, 16.34, 8.69], [9.34, 8.05, 8.67], [2.13, 3.9, 8.78], [2.11, 6.76, 10.23], [5.75, 9.99, 10.8], [10.42, 10.13, 10.81], [7.44, 14.49, 10.78], [13.01, 14.45, 10.82], [7.73, 6.26, 10.75], [1.38, 1.95, 10.85], [3.01, 1.46, 13.29], [8.22, 13.6, 13.29], [4.62, 3.8, 13.3], [3.34, 6.4, 13.18], [7.48, 3.63, 13.26], [6.21, 6.22, 13.25], [4.92, 8.83, 13.3], [12.64, 15.8, 13.3], [9.12, 6.03, 13.21], [7.83, 8.64, 13.15], [6.55, 11.23, 13.31], [11.98, 5.81, 13.32], [10.75, 8.42, 13.3], [9.46, 11.04, 13.29], [1.75, 3.99, 13.36], [12.36, 10.69, 13.27], [11.07, 13.44, 13.33], [2.0, 8.99, 13.26], [3.66, 11.44, 13.13], [4.5, 2.16, 14.76], [9.67, 14.36, 14.76], [6.1, 4.56, 14.74], [4.82, 7.16, 14.71], [8.96, 4.36, 14.74], [7.72, 6.97, 14.68], [6.44, 9.56, 14.71], [14.17, 16.52, 14.72], [10.58, 6.76, 14.75], [9.33, 9.36, 14.71], [8.06, 11.95, 14.75], [1.6, 2.37, 14.78], [12.22, 9.1, 14.78], [10.96, 11.74, 14.74], [3.23, 4.77, 14.75], [1.96, 7.36, 14.73], [12.57, 14.14, 14.76], [3.54, 9.79, 14.69], [5.16, 12.18, 14.72], [2.98, 1.44, 16.19], [8.18, 13.63, 16.19], [4.6, 3.84, 16.19], [3.34, 6.44, 16.16], [7.48, 3.63, 16.18], [6.21, 6.24, 16.16], [4.94, 8.84, 16.15], [12.67, 15.81, 16.18], [9.09, 6.03, 16.16], [7.83, 8.63, 16.14], [6.56, 11.24, 16.17], [11.97, 5.8, 16.19], [10.7, 8.41, 16.19], [9.45, 11.02, 16.18], [1.72, 4.05, 16.21], [12.33, 10.8, 16.18], [11.06, 13.41, 16.19], [2.07, 9.06, 16.16], [3.68, 11.45, 16.15], [4.47, 2.17, 17.64], [9.68, 14.36, 17.63], [6.09, 4.58, 17.62], [4.83, 7.18, 17.6], [8.97, 4.36, 17.62], [7.71, 6.97, 17.61], [6.45, 9.57, 17.6], [14.17, 16.53, 17.62], [10.58, 6.75, 17.63], [9.32, 9.36, 17.62], [8.06, 11.96, 17.63], [1.6, 2.39, 17.65], [12.21, 9.14, 17.64], [10.94, 11.75, 17.63], [3.22, 4.79, 17.63], [1.95, 7.4, 17.62], [12.56, 14.14, 17.63], [3.56, 9.8, 17.6], [5.17, 12.18, 17.62], [2.97, 1.46, 19.1], [8.17, 13.64, 19.08], [4.59, 3.85, 19.08], [3.33, 6.46, 19.07], [7.47, 3.63, 19.06], [6.2, 6.25, 19.06], [4.94, 8.86, 19.04], [12.66, 15.81, 19.08], [9.08, 6.03, 19.07], [7.83, 8.65, 19.06], [6.56, 11.25, 19.07], [11.96, 5.81, 19.08], [10.7, 8.43, 19.08], [9.44, 11.03, 19.1], [1.71, 4.07, 19.09], [12.33, 10.81, 19.08], [11.06, 13.42, 19.08], [2.06, 9.07, 19.07], [3.67, 11.47, 19.07], [3.3, 8.7, 2.29], [3.42, 11.5, 2.38], [5.77, 12.82, 2.42], [3.48, 3.19, 2.36], [10.44, 12.84, 2.41], [8.25, 3.21, 2.31], [5.75, 4.55, 2.27], [5.8, 7.37, 2.27], [10.54, 4.54, 2.31], [10.57, 7.34, 2.27], [8.06, 8.74, 2.35], [8.11, 11.51, 2.42], [0.97, 4.6, 2.29], [12.87, 11.52, 2.33], [3.36, 7.35, 4.42], [5.68, 8.7, 4.39], [5.74, 11.46, 4.46], [8.08, 12.88, 4.49], [10.49, 11.5, 4.51], [12.82, 12.85, 4.52], [5.82, 3.25, 4.45], [8.11, 4.59, 4.42], [12.86, 15.64, 4.49], [0.98, 0.45, 4.48], [8.19, 7.34, 4.4], [10.46, 8.67, 4.5], [1.03, 3.27, 4.49], [3.33, 4.61, 4.41], [4.64, 6.8, 6.46], [4.59, 9.43, 6.52], [6.9, 10.85, 6.58], [6.93, 13.57, 6.56], [11.64, 10.85, 6.65], [11.7, 13.6, 6.65], [6.92, 2.58, 6.62], [6.95, 5.3, 6.55], [2.13, 10.78, 6.59], [11.73, 5.36, 6.6], [9.26, 6.65, 6.56], [9.36, 9.47, 6.58], [2.17, 2.54, 6.58], [2.14, 5.23, 6.54], [3.64, 5.83, 8.34], [6.83, 6.69, 8.51], [6.93, 9.44, 8.61], [9.2, 10.8, 8.69], [11.84, 9.6, 8.76], [9.21, 13.73, 8.83], [11.53, 14.97, 8.81], [2.16, 9.36, 8.73], [4.58, 10.76, 8.58], [9.31, 5.38, 8.76], [11.62, 6.68, 8.88], [2.25, 1.18, 8.65], [4.52, 2.58, 8.51], [6.02, 4.44, 11.17], [5.08, 7.24, 11.11], [8.09, 8.85, 10.59], [7.97, 11.35, 11.08], [12.5, 8.64, 11.09], [11.99, 12.19, 11.3], [9.76, 12.99, 11.1], [8.8, 3.89, 10.99], [3.39, 9.04, 11.09], [3.55, 11.49, 10.52], [11.22, 4.59, 11.18], [10.12, 7.36, 11.03], [5.68, 12.57, 11.11], [3.17, 4.27, 11.15]], "top_of_the_easiest_route_A": [[2.33, 12.21, 0.25], [2.36, 3.86, 0.28], [7.1, 4.07, 0.21], [4.45, 7.8, 0.21], [9.18, 8.05, 0.25], [6.93, 12.13, 0.25], [11.47, 12.01, 0.26], [4.45, 2.2, 20.54], [9.67, 14.34, 20.48], [6.08, 4.59, 20.5], [4.84, 7.21, 20.48], [8.96, 4.38, 20.5], [7.69, 6.99, 20.48], [6.47, 9.6, 20.47], [14.16, 16.54, 20.51], [10.56, 6.76, 20.51], [9.32, 9.38, 20.54], [8.06, 11.98, 20.53], [1.58, 2.39, 20.55], [12.2, 9.17, 20.5], [10.94, 11.77, 20.55], [3.2, 4.79, 20.52], [1.98, 7.4, 20.51], [12.56, 14.17, 20.53], [3.54, 9.81, 20.48], [5.16, 12.2, 20.52], [2.96, 1.46, 22.1], [8.16, 13.65, 21.95], [4.6, 3.89, 22.01], [3.4, 6.44, 21.97], [7.45, 3.58, 21.88], [6.2, 6.26, 21.99], [4.95, 8.91, 21.86], [12.64, 15.89, 22.02], [8.99, 6.06, 21.97], [7.8, 8.62, 21.98], [6.56, 11.26, 21.94], [11.89, 5.79, 21.98], [10.73, 8.45, 21.97], [9.44, 11.04, 22.1], [1.68, 4.06, 21.97], [12.37, 10.84, 21.98], [11.09, 13.46, 21.98], [2.1, 9.03, 22.01], [3.63, 11.43, 21.97], [2.21, 9.55, 0.19], [5.03, 10.94, 24.16], [2.34, 1.17, 0.48], [4.65, 2.37, 0.06], [9.69, 13.97, 24.17], [11.64, 14.68, 0.18], [4.65, 5.15, 0.07], [6.91, 6.72, 0.06], [9.68, 5.18, 0.04], [11.97, 6.69, 0.05], [6.89, 9.52, 0.03], [9.19, 10.7, 0.47], [11.53, 9.24, 0.04], [1.86, 6.78, 0.02], [12.87, 14.24, 2.37], [1.03, 1.87, 2.4], [8.14, 14.24, 2.31], [3.36, 5.96, 2.22], [8.19, 5.97, 2.22], [5.73, 10.1, 2.29], [10.52, 10.08, 2.39], [3.35, 10.09, 4.46], [3.4, 1.87, 4.52], [10.48, 14.28, 4.48], [5.76, 5.98, 4.45], [10.52, 5.98, 4.44], [8.1, 10.11, 4.49], [12.86, 10.11, 4.47], [2.18, 8.04, 6.59], [4.55, 12.22, 6.59], [9.31, 12.24, 6.6], [4.58, 3.95, 6.61], [9.35, 3.94, 6.62], [6.93, 8.08, 6.58], [11.69, 8.09, 6.63], [4.5, 8.08, 8.79], [6.95, 12.22, 8.74], [11.64, 12.26, 8.76], [7.02, 3.98, 8.83], [14.05, 16.4, 8.69], [9.28, 8.07, 8.68], [2.18, 3.94, 8.82], [3.15, 5.58, 10.85], [5.66, 10.17, 10.87], [10.29, 10.02, 10.83], [8.4, 14.61, 10.83], [13.36, 14.49, 10.78], [7.96, 6.07, 10.8], [1.15, 2.19, 10.84], [3.0, 1.46, 13.2], [8.19, 13.56, 13.31], [4.61, 3.85, 13.25], [3.36, 6.48, 13.35], [7.42, 3.64, 13.23], [6.22, 6.22, 13.27], [4.93, 8.85, 13.32], [12.63, 15.77, 13.25], [9.14, 6.03, 13.24], [7.81, 8.62, 13.16], [6.52, 11.22, 13.36], [11.97, 5.78, 13.3], [10.77, 8.41, 13.27], [9.44, 10.99, 13.29], [1.78, 4.03, 13.29], [12.35, 10.72, 13.25], [11.05, 13.41, 13.15], [2.03, 9.02, 13.26], [3.65, 11.44, 13.18], [4.48, 2.17, 14.72], [9.68, 14.34, 14.7], [6.09, 4.57, 14.74], [4.85, 7.18, 14.77], [8.96, 4.34, 14.71], [7.73, 6.95, 14.7], [6.45, 9.54, 14.74], [14.16, 16.51, 14.72], [10.6, 6.75, 14.75], [9.33, 9.34, 14.71], [8.06, 11.94, 14.77], [1.61, 2.37, 14.73], [12.24, 9.1, 14.75], [10.94, 11.74, 14.7], [3.23, 4.79, 14.76], [1.94, 7.39, 14.75], [12.54, 14.12, 14.7], [3.54, 9.79, 14.72], [5.16, 12.18, 14.72], [2.98, 1.45, 16.17], [8.18, 13.63, 16.18], [4.6, 3.84, 16.17], [3.33, 6.45, 16.19], [7.48, 3.62, 16.15], [6.22, 6.24, 16.17], [4.95, 8.85, 16.18], [12.66, 15.8, 16.16], [9.09, 6.02, 16.16], [7.84, 8.62, 16.15], [6.56, 11.24, 16.19], [11.97, 5.8, 16.18], [10.71, 8.41, 16.18], [9.44, 11.01, 16.18], [1.72, 4.05, 16.18], [12.32, 10.8, 16.17], [11.05, 13.4, 16.14], [2.06, 9.06, 16.17], [3.67, 11.46, 16.16], [4.47, 2.18, 17.63], [9.68, 14.35, 17.61], [6.09, 4.57, 17.61], [4.83, 7.18, 17.62], [8.97, 4.35, 17.61], [7.71, 6.97, 17.61], [6.45, 9.57, 17.62], [14.16, 16.53, 17.62], [10.59, 6.75, 17.62], [9.33, 9.36, 17.62], [8.06, 11.96, 17.63], [1.6, 2.39, 17.63], [12.21, 9.14, 17.63], [10.94, 11.75, 17.62], [3.21, 4.78, 17.63], [1.94, 7.4, 17.62], [12.55, 14.14, 17.61], [3.55, 9.8, 17.61], [5.17, 12.19, 17.62], [2.97, 1.46, 19.1], [8.17, 13.64, 19.07], [4.59, 3.85, 19.08], [3.33, 6.46, 19.08], [7.47, 3.63, 19.05], [6.2, 6.24, 19.06], [4.94, 8.86, 19.05], [12.66, 15.81, 19.07], [9.09, 6.03, 19.07], [7.83, 8.65, 19.06], [6.56, 11.25, 19.07], [11.96, 5.81, 19.08], [10.7, 8.43, 19.08], [9.45, 11.03, 19.1], [1.71, 4.07, 19.08], [12.32, 10.81, 19.08], [11.06, 13.42, 19.07], [2.06, 9.07, 19.07], [3.67, 11.47, 19.07], [3.3, 8.7, 2.3], [3.42, 11.5, 2.39], [5.78, 12.84, 2.43], [3.49, 3.2, 2.38], [10.44, 12.84, 2.4], [8.26, 3.23, 2.31], [5.76, 4.57, 2.29], [5.8, 7.37, 2.29], [10.55, 4.56, 2.31], [10.57, 7.35, 2.27], [8.06, 8.75, 2.36], [8.11, 11.52, 2.42], [0.98, 4.6, 2.29], [12.87, 11.52, 2.32], [3.41, 7.35, 4.43], [5.68, 8.7, 4.44], [5.75, 11.48, 4.48], [8.07, 12.89, 4.5], [10.51, 11.5, 4.49], [12.83, 12.86, 4.48], [5.82, 3.26, 4.46], [8.11, 4.61, 4.44], [12.86, 15.64, 4.48], [1.0, 0.46, 4.48], [8.17, 7.36, 4.43], [10.46, 8.69, 4.49], [1.05, 3.28, 4.5], [3.34, 4.61, 4.45], [4.51, 6.67, 6.6], [4.58, 9.44, 6.58], [6.9, 10.84, 6.58], [6.96, 13.62, 6.62], [11.65, 10.83, 6.61], [11.72, 13.6, 6.6], [6.93, 2.6, 6.62], [6.99, 5.33, 6.6], [2.16, 10.85, 6.56], [11.75, 5.38, 6.59], [9.28, 6.65, 6.58], [9.35, 9.48, 6.59], [2.16, 2.58, 6.64], [2.23, 5.33, 6.64], [4.58, 5.35, 8.76], [6.82, 6.73, 8.7], [6.89, 9.54, 8.69], [9.25, 10.85, 8.69], [11.64, 9.53, 8.76], [2.07, 6.7, 8.79], [9.38, 13.65, 8.7], [11.7, 14.93, 8.8], [2.21, 9.48, 8.6], [4.51, 10.82, 8.69], [9.39, 5.33, 8.78], [11.62, 6.73, 8.79], [2.32, 1.2, 8.74], [4.62, 2.54, 8.76], [5.68, 4.77, 11.01], [5.78, 7.57, 11.09], [8.0, 8.76, 10.63], [9.41, 12.34, 10.96], [12.52, 8.97, 11.09], [12.55, 11.97, 11.07], [8.7, 3.35, 11.01], [3.36, 8.28, 11.14], [3.8, 12.0, 10.65], [10.95, 4.73, 11.07], [10.26, 7.29, 11.0], [6.76, 12.58, 11.24], [3.58, 2.93, 11.0]]}, "notes_on_the_results": {"doubts": ["For the Si vacancy, at the interface: in r²SCAN, the cell without the defect is magnetic, which may be an artefact."]}, "run_times": ["search for forms and paths on the learned potential PET-MAD, 2 runs (258 atoms): 2,045 to 17,191 s each on 16 vCPUs (AMD EPYC).", "r²SCAN relaxations of forms, paths and saddles in the DFT code, 47 runs (258 atoms): 554 to 14,077 s each on 16 vCPUs (AMD EPYC, AMD EPYC 9755, AMD EPYC 9845, Intel Xeon, Intel Xeon 6975P-C, Intel Xeon Platinum 8488C).", "search for forms and paths on the learned potential PET-MAD, 15 runs (95 to 258 atoms): 2 to 4,663 s each on 8 vCPUs (AMD EPYC, Intel Xeon).", "r²SCAN single point, with a search for lower electronic states, in the DFT code, 15 runs (258 atoms): 158 to 221 s each on one H100.", "PBEsol stresses of the perfect crystal, for its lattice, in the DFT code (6 atoms): 76 s on 16 vCPUs (AMD EPYC).", "PBEsol single point, with a search for lower electronic states, in the DFT code, 3 runs (258 atoms): 53 to 60 s each on one H100.", "RPBE stresses of the perfect crystal, for its lattice, in the DFT code (6 atoms): 59 s on 16 vCPUs (AMD EPYC).", "RPBE single point, with a search for lower electronic states, in the DFT code, 3 runs (258 atoms): 64 to 77 s each on one H100.", "r²SCAN single point, with a search for lower electronic states, in the DFT code (259 atoms): 185 s on one H200.", "PBEsol single point, with a search for lower electronic states, in the DFT code (259 atoms): 52 s on one H200.", "RPBE single point, with a search for lower electronic states, in the DFT code (259 atoms): 74 s on one H200.", "r²SCAN relaxations of forms, paths and saddles in the DFT code, 6 runs (95 atoms): 218 to 487 s each on 8 vCPUs (AMD EPYC).", "r²SCAN single point, with a search for lower electronic states, in the DFT code, 8 runs (95 to 96 atoms): 368 to 653 s each on 8 vCPUs (AMD EPYC).", "PBEsol single point, with a search for lower electronic states, in the DFT code, 3 runs (95 to 96 atoms): 232 to 289 s each on 8 vCPUs (AMD EPYC).", "RPBE single point, with a search for lower electronic states, in the DFT code, 3 runs (95 to 96 atoms): 206 to 243 s each on 8 vCPUs (AMD EPYC)."]}